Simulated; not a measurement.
{"property": "energy of a planar fault in a random alloy", "host": "Cu", "host_structure": "fcc", "alloy": "Cu(1−x)In(x) at x = 0.083", "fault": "midpoint of the slip by 1/6[1 1 -2] on (1 1 1)", "series": ["The midpoint of the slip by 1/6[1 1 -2] on (1 1 1) in fcc Cu(1−x)In(x)", "The midpoint of the slip by 1/6[1 1 -2] on (1 1 1) in fcc Cu with a guest on a twelfth of the sites of Cu"], "definition": "The energy is the excess over the same cell before it slips, for each unit of area. The midpoint lies at or near the top of the slip's barrier. It's the mean over six planes, each slipped in turn, with no atoms changing places, and so with no segregation. The alloy is taken as random, in the host's structure, and needn't be stable so.", "method": "r²SCAN, with plane waves and PAW, in a leaning periodic cell of 72 atoms with no vacuum, and one fault in its 13 Å. The cell is a special quasirandom one of our own making, with as many guests in each plane, annealed so that their pairs, and the changes in those on slipping, are near a random alloy's. Its volume and atoms were relaxed. After each slip the atoms and the cell's height relaxed again, with each atomic plane's centre held sideways. The plane waves faded out smoothly about a cutoff of 450 eV, with Gaussian smearing of 0.2 eV, and energies are taken to zero width. It was relaxed on 3×3×2 k-points, and its energy is on 6×6×4. The DFT code's search for lower electronic states ran on each final structure, on the coarser mesh, and included magnetic ones. PBEsol and RPBE repeated every slip as single points on r²SCAN's structures, at 360 and 360 eV. The structures were scaled by 0.997 for PBEsol and 1.027 for RPBE, which brings the pure host to that functional's own volume. There is no spin–orbit coupling, and no vibration or temperature. r²SCAN took 3 such cells, from different seeds, and the energy is their mean. The other methods took the first alone, and add r²SCAN's change from that to the mean. The details below are the first's.", "known_errors": "The energy of slip hasn't been checked against measurements. Denser k-meshes moved three metallic alloys' energies by about 2 mJ/m² or less, which is up to a third of a small one. Six pure metals in this short cell were within 3 mJ/m² of their own records, which is 16% for Ag. Dilute cells from different seeds can be alike, and then understate the error. ", "fault_energy_mJ_per_m2": {"r2SCAN": 128, "PBEsol": 132, "RPBE": 106}, "agreement": "The methods agree on the sign. They span 26, or 21% of their mean size.", "by_cell_r2SCAN_mJ_per_m2": [131, 127, 126], "by_slip_mJ_per_m2": {"r2SCAN": [121, 124, 94.3, 144, 165, 139], "PBEsol": [125, 128, 98.0, 147, 169, 143], "RPBE": [102, 103, 78.9, 119, 136, 115]}, "standard_deviation_of_single_slips_r2SCAN_mJ_per_m2": 24.2, "at_the_fault_r2SCAN": {"on_the_coarser_mesh_mJ_per_m2": 129, "expansion_along_the_normal_ang": 0.05, "bonds_across_a_plane": {"Cu–Cu": {"count": 25.5, "mean_ang": 2.606}, "Cu–In": {"count": 5.5, "mean_ang": 2.729}, "In–In": {"count": 0.3, "mean_ang": 2.924}}}, "before_the_slip_r2SCAN": {"a_ang": 3.66, "a_over_the_host's": 1.0235, "bonds_in_the_cell": {"Cu–Cu": {"count": 362.0, "mean_ang": 2.574}, "Cu–In": {"count": 68.0, "mean_ang": 2.664}, "In–In": {"count": 2.0, "mean_ang": 2.86}}, "mean_bader_charges_e": {"Cu": -0.03, "In": 0.37}, "cell_ang": [[7.763, -4.482, 0.0], [0.0, 8.964, 0.0], [0.0, 0.0, 12.678]], "atoms_ang": ["Cu 1.271 0.758 1.120", "Cu 2.578 2.994 1.077", "Cu 3.827 0.809 1.119", "Cu 5.136 3.073 1.056", "In 6.466 0.774 1.053", "Cu 0.058 7.508 1.071", "Cu 1.345 5.196 1.044", "Cu 2.574 -1.553 1.114", "Cu 3.822 5.192 0.947", "Cu 5.082 -1.483 0.980", "Cu 6.501 -3.760 1.000", "Cu 0.005 2.933 1.095", "Cu 2.576 1.492 3.160", "Cu 3.800 3.651 3.187", "Cu 5.129 1.517 3.245", "Cu 6.487 3.646 3.142", "Cu 0.030 6.007 3.243", "Cu 1.311 -0.758 3.159", "Cu 2.497 5.965 3.183", "Cu 3.866 -0.693 3.146", "In 5.112 -3.047 3.084", "Cu 6.497 -0.697 3.225", "Cu 0.070 1.459 3.151", "Cu 1.274 3.753 3.151", "Cu -0.019 -0.131 5.183", "Cu 1.421 2.338 5.188", "Cu 2.645 -0.021 5.171", "Cu 3.886 2.224 5.304", "Cu 5.162 0.040 5.295", "Cu 6.454 2.208 5.295", "Cu 0.078 4.580 5.307", "Cu 1.318 6.744 5.298", "Cu 2.614 4.526 5.280", "Cu 3.833 -2.222 5.321", "Cu 5.144 4.370 5.325", "In 6.566 -2.233 5.417", "In 1.347 0.726 7.275", "Cu 2.651 3.083 7.376", "Cu 3.971 0.737 7.382", "Cu 5.161 2.939 7.405", "Cu 6.474 0.748 7.386", "Cu -0.046 7.387 7.373", "Cu 1.338 5.283 7.400", "Cu 2.638 -1.555 7.392", "Cu 3.887 5.236 7.399", "Cu 5.163 -1.485 7.473", "Cu 6.366 -3.864 7.459", "Cu 0.089 3.167 7.479", "Cu 2.693 1.606 9.477", "Cu 3.917 3.774 9.497", "Cu 5.176 1.501 9.488", "Cu 6.431 3.656 9.507", "Cu -0.014 5.935 9.481", "Cu 1.246 -0.890 9.472", "Cu 2.590 5.976 9.505", "Cu 3.872 -0.745 9.446", "Cu 5.086 -2.972 9.521", "Cu 6.416 -0.669 9.500", "In -0.048 1.536 9.629", "Cu 1.375 3.816 9.521", "Cu -0.076 -0.077 11.688", "Cu 1.314 2.337 11.730", "In 2.561 -0.003 11.617", "Cu 3.929 2.323 11.623", "Cu 5.190 0.003 11.534", "Cu 6.461 2.255 11.548", "Cu 0.020 4.446 11.555", "Cu 1.247 6.622 11.618", "Cu 2.603 4.479 11.593", "Cu 3.875 -2.301 11.593", "Cu 5.181 4.498 11.596", "Cu 6.403 -2.200 11.718"]}, "run_times": ["r²SCAN relaxation of the perfect crystal, in the DFT code (1 atoms): 12 s on 8 vCPUs (AMD EPYC).", "r²SCAN relaxation and single point of the perfect alloy, in the DFT code, 3 runs (72 atoms): 514 to 807 s each on 16 vCPUs (AMD EPYC).", "r²SCAN relaxation and single point of the alloy, slipped on one plane, in the DFT code, 18 runs (72 atoms): 478 to 751 s each on 16 vCPUs (AMD EPYC).", "PBEsol search for the perfect crystal's volume, in the DFT code (1 atoms): 4 s on 8 vCPUs (AMD EPYC).", "PBEsol single points on r²SCAN's structures, in the DFT code, 7 runs (72 atoms): 168 to 181 s each on 16 vCPUs (AMD EPYC).", "RPBE search for the perfect crystal's volume, in the DFT code (1 atoms): 6 s on 8 vCPUs (AMD EPYC).", "RPBE single points on r²SCAN's structures, in the DFT code, 7 runs (72 atoms): 164 to 208 s each on 16 vCPUs (AMD EPYC)."]}